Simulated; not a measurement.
{"property": "wetting of a surface by a metal: the energies of its first pseudomorphic layers", "metal": "Mo", "substrate": "bare TaC(100)", "series": ["Whole layers on bare TaC(100), by the metal", "Whole layers of Mo, by the substrate"], "slab": "The slab was cut from the bulk crystal, with 8 atomic layers. The lowest 2 are held at the bulk's places. Its cell has 16 atoms. ", "method": "Plane-wave PAW DFT, with a dipole correction, a 15×15 k-mesh and 0.15 eV of Gaussian smearing, from which the energies are extrapolated to none. r²SCAN+rVV10 (cutoff 450 eV) chose the structures. PBEsol (420 eV), rev-vdW-DF2 (420 eV) and RPBE (420 eV) relaxed those again wherever they give a value, with no wider search. All are on r²SCAN+rVV10's lattice. In the DFT code each final energy had a search for lower electronic states with collinear spins, which doesn't try every magnetic order. There is no spin–orbit, zero-point or thermal term, and no vibrations were calculated. The free atom is in each method's lowest state, which needn't be the real atom's.", "search": "Each layer has one atom in the face's smallest cell. It was relaxed from several symmetric places on each of the lowest stacks so far. Each method then relaxed the best again from a shifted start with no symmetry, while the other places may be saddles. The face's smallest cell allows nothing with a longer period, such as a slightly denser or looser layer, a dislocation, a ripple, or an alloy or antiferromagnetic order within a layer, any of which could lie lower. The clean face is unreconstructed too, which favours wetting where the real one reconstructs.", "definitions": "A layer's energy is the best stack's with it less the best without it, for each atom, over the unstrained bulk metal. If the first is negative, a whole layer is lower than large islands on this bare surface, so the metal wets it in equilibrium. If it's positive, this pseudomorphic layer alone doesn't wet.", "known_errors": "This method missed our own mark against measurements. In r²SCAN+rVV10 the first layer's sign gave the observed growth in 29 of 35 pairs, and wrongly said 'wets' in 1 and 'does not wet' in 5, while guessing that metals alone are wetted gets 29. Most of the latter misses are cobalt's. Real growth needn't be in equilibrium, and no nitride or carbide was among those pairs. On twelve of their own faces, metals' layers, which should be zero, were within 0.04 eV of it (about 1% of their cohesive energies). The smallest cell can hold a layer that isn't stable. ", "layers'_energies_over_the_bulk_metal_eV": {"layer 1": {"r²SCAN+rVV10": 1.45, "PBEsol": 1.36, "rev-vdW-DF2": 1.3, "RPBE": 1.31}, "layer 2": {"r²SCAN+rVV10": -0.47, "PBEsol": -0.44, "rev-vdW-DF2": -0.42, "RPBE": -0.37}, "layer 3": {"r²SCAN+rVV10": 0.24, "PBEsol": 0.24, "rev-vdW-DF2": 0.22, "RPBE": 0.22}}, "agreement_on_the_sign": {"layer 1": "all 4 methods agree", "layer 2": "all 4 methods agree", "layer 3": "all 4 methods agree"}, "first_layer's_change_of_the_surface_energy_J_per_m2": {"r²SCAN+rVV10": 2.35, "PBEsol": 2.19, "rev-vdW-DF2": 2.1, "RPBE": 2.12}, "first_layer's_binding_against_free_atoms_eV": {"r²SCAN+rVV10": 4.54, "PBEsol": 5.76, "rev-vdW-DF2": 5.46, "RPBE": 4.34}, "free_atom's_unpaired_electrons": {"r²SCAN+rVV10": 6.0, "PBEsol": 6.0, "rev-vdW-DF2": 6.0, "RPBE": 6.0}, "bulk_metal_cohesive_energy_eV": {"r²SCAN+rVV10": 5.99, "PBEsol": 7.12, "rev-vdW-DF2": 6.76, "RPBE": 5.65}, "in_r²SCAN+rVV10": {"surface_cell_ang": [[2.62, -1.747], [1.747, 2.62]], "bulk_metal": "bcc, with a = 3.143 Å", "principal_strains_of_the_layers_percent": {"against its own bcc (100)": [0.2, 0.2]}, "clean_slab": {"work_function_eV": 3.68}, "with 1 layer": {"neighbours_beneath_from_the_first_layer_up": ["1 C at 1.97 Å, and straight above C at a depth of 1.97 Å"], "top_layer's_other_places_over_this_one_eV": {"2 C at 2.26 Å and 2 Ta at 2.60 Å": 0.94, "1 Ta at 2.82 Å, and straight above Ta at a depth of 2.82 Å": 2.65}, "bader_charges_from_the_first_layer_up_e": [0.14], "Hirshfeld_moments_from_the_first_layer_up_muB": [0.0], "top_layer's_d_band_centre_within_-10_to_8_eV_of_the_Fermi_level_eV": 0.0, "work_function_eV": 3.84, "atoms_ang": ["Ta 0.000 0.000 2.000", "C 2.184 0.437 2.000", "C 0.000 0.000 4.227", "Ta 2.184 0.437 4.227", "Ta 0.000 0.000 6.436", "C 2.184 0.437 6.457", "C 0.000 0.000 8.649", "Ta 2.184 0.437 8.708", "Ta 0.000 0.000 10.887", "C 2.184 0.437 10.902", "C 0.000 0.000 13.131", "Ta 2.184 0.437 13.087", "Ta 0.000 0.000 15.378", "C 2.184 0.437 15.343", "Ta 2.184 0.437 17.550", "C 0.000 0.000 17.533", "Mo 0.000 0.000 19.503"]}, "with 2 layers": {"neighbours_beneath_from_the_first_layer_up": ["1 C at 2.10 Å, and straight above C at a depth of 2.10 Å", "4 Mo at 2.58 Å, and straight above Ta at a depth of 3.36 Å"], "bader_charges_from_the_first_layer_up_e": [0.21, -0.12], "Hirshfeld_moments_from_the_first_layer_up_muB": [-0.11, 0.47], "top_layer's_d_band_centre_within_-10_to_8_eV_of_the_Fermi_level_eV": -0.01, "work_function_eV": 3.99, "atoms_ang": ["Ta 0.000 0.000 2.000", "C 2.184 0.437 2.000", "C 0.000 0.000 4.227", "Ta 2.184 0.437 4.227", "Ta 0.000 0.000 6.430", "C 2.184 0.437 6.457", "C 0.000 0.000 8.645", "Ta 2.184 0.437 8.705", "Ta 0.000 0.000 10.892", "C 2.184 0.437 10.889", "C 0.000 0.000 13.131", "Ta 2.184 0.437 13.068", "Ta 0.000 0.000 15.348", "C 2.184 0.437 15.342", "Ta 2.184 0.437 17.561", "C 0.000 0.000 17.506", "Mo 0.000 0.000 19.611", "Mo 2.184 0.437 20.920"]}, "with 3 layers": {"neighbours_beneath_from_the_first_layer_up": ["1 C at 2.08 Å, and straight above C at a depth of 2.08 Å", "4 Mo at 2.71 Å, and straight above Ta at a depth of 3.53 Å", "4 Mo at 2.65 Å and 1 Mo at 2.97 Å, and straight above Mo at a depth of 2.97 Å"], "bader_charges_from_the_first_layer_up_e": [0.17, 0.05, -0.09], "Hirshfeld_moments_from_the_first_layer_up_muB": [0.2, -0.2, 1.11], "top_layer's_d_band_centre_within_-10_to_8_eV_of_the_Fermi_level_eV": -0.15, "work_function_eV": 3.88, "atoms_ang": ["Ta 0.000 0.000 2.000", "C 2.184 0.437 2.000", "C 0.000 0.000 4.227", "Ta 2.184 0.437 4.227", "Ta 0.000 0.000 6.429", "C 2.183 0.437 6.458", "C 0.000 0.000 8.646", "Ta 2.183 0.437 8.707", "Ta 0.000 0.000 10.893", "C 2.183 0.437 10.893", "C 0.000 0.000 13.133", "Ta 2.183 0.437 13.072", "Ta -0.001 0.001 15.365", "C 2.183 0.437 15.346", "Ta 2.182 0.438 17.588", "C -0.001 0.001 17.501", "Mo -0.001 0.001 19.579", "Mo 2.182 0.438 21.116", "Mo 4.366 0.874 22.548"]}}, "run_times": ["r²SCAN+rVV10 relaxation of a clean slab (16 atoms): 367 s on 16 vCPUs (Intel Xeon).", "r²SCAN+rVV10 relaxation of whole layers, with the search for lower states, in the DFT code, 8 runs (17 to 19 atoms): 176 to 1,620 s each on 16 vCPUs (AMD EPYC, Intel Xeon).", "r²SCAN+rVV10 relaxation of whole layers from a shifted start, with no symmetry, in the DFT code, 7 runs (17 to 19 atoms): 192 to 824 s each on 16 vCPUs (AMD EPYC, Intel Xeon).", "PBEsol relaxation of a clean slab (16 atoms): 26 s on 16 vCPUs (Intel Xeon).", "PBEsol relaxation of whole layers, with the search for lower states, in the DFT code, 3 runs (17 to 19 atoms): 109 to 308 s each on 16 vCPUs (AMD EPYC, Intel Xeon).", "PBEsol relaxation of whole layers from a shifted start, with no symmetry, in the DFT code, 3 runs (17 to 19 atoms): 67 to 107 s each on 16 vCPUs (AMD EPYC, Intel Xeon).", "rev-vdW-DF2 relaxation of a clean slab (16 atoms): 38 s on 16 vCPUs (Intel Xeon).", "rev-vdW-DF2 relaxation of whole layers, with the search for lower states, in the DFT code, 3 runs (17 to 19 atoms): 79 to 190 s each on 16 vCPUs (AMD EPYC).", "rev-vdW-DF2 relaxation of whole layers from a shifted start, with no symmetry, in the DFT code, 3 runs (17 to 19 atoms): 72 to 125 s each on 16 vCPUs (AMD EPYC, Intel Xeon).", "RPBE relaxation of a clean slab (16 atoms): 18 s on 16 vCPUs (AMD EPYC).", "RPBE relaxation of whole layers, with the search for lower states, in the DFT code, 3 runs (17 to 19 atoms): 56 to 297 s each on 16 vCPUs (AMD EPYC, Intel Xeon).", "RPBE relaxation of whole layers from a shifted start, with no symmetry, in the DFT code, 3 runs (17 to 19 atoms): 101 to 170 s each on 16 vCPUs (AMD EPYC, Intel Xeon).", "r²SCAN+rVV10 single point of a clean slab, with the search for lower states, in the DFT code (16 atoms): 154 s on 16 vCPUs (AMD EPYC).", "r²SCAN+rVV10 states of a free atom in the DFT code (1 atoms): 25 s on 8 vCPUs (AMD EPYC).", "r²SCAN+rVV10 relaxation of a bulk metal in the DFT code (1 atoms): 9 s on 8 vCPUs (AMD EPYC).", "PBEsol single point of a clean slab, with the search for lower states, in the DFT code (16 atoms): 288 s on 16 vCPUs (Intel Xeon).", "PBEsol states of a free atom in the DFT code (1 atoms): 10 s on 8 vCPUs (AMD EPYC).", "PBEsol relaxation of a bulk metal in the DFT code (1 atoms): 7 s on 8 vCPUs (AMD EPYC).", "rev-vdW-DF2 single point of a clean slab, with the search for lower states, in the DFT code (16 atoms): 115 s on 16 vCPUs (AMD EPYC).", "rev-vdW-DF2 states of a free atom in the DFT code (1 atoms): 18 s on 8 vCPUs (AMD EPYC).", "rev-vdW-DF2 relaxation of a bulk metal in the DFT code (1 atoms): 7 s on 8 vCPUs (AMD EPYC).", "RPBE single point of a clean slab, with the search for lower states, in the DFT code (16 atoms): 131 s on 16 vCPUs (AMD EPYC).", "RPBE states of a free atom in the DFT code (1 atoms): 9 s on 8 vCPUs (AMD EPYC).", "RPBE relaxation of a bulk metal in the DFT code (1 atoms): 7 s on 8 vCPUs (AMD EPYC)."]}